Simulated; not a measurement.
{"reaction": "SiCl4 + SiH3N(CH3)2 → SiCl3N(CH3)2 + SiH3Cl", "what": "Exchange of ligands in the gas: Cl on Si changes places with N(CH3)2 on the Si of SiH3N(CH3)2.", "about": "One reaction of two uncharged molecules in the gas. The first is a precursor for atomic layer or chemical vapour deposition, a fragment of one or the product of its earlier exchanges, and the other a co-reactant, etchant, by-product or radical that it may meet. Such reactions run where doses overlap, and are only analogues of those on a surface. The reaction was listed by rule, so the same pair may react faster in another way, and its molecules may never have been made. Each is taken as a monomer, though some, such as BH3 and many of Al's, dimerise. Formulas show which atoms are joined, and no multiple bonds.", "method": {"program": "PySCF 2.15.1, in Gaussian basis sets with density fitting. Elements beyond Kr have scalar-relativistic core potentials, and lighter ones no relativity.", "search": "The learned potential OrbMol-v2 searched each molecule's shapes, conformers and spins. It sought the path from random guesses with the bonds half made, and by drawing the free molecules together, and followed each saddle down on both sides. Isomers of one complex are taken to interconvert freely.", "structures": "The lowest few forms of each molecule and the lowest path's saddles were relaxed in ωB97X-D3(BJ), in def2-TZVP with def2-SVP on C and H. So were that path's intermediates, and the reactants' complex and the deepest one where the potential binds them by over 34 kJ/mol, in one whole spin. That functional also gave the harmonic vibrations (by finite differences), the dipoles, the Mayer bond orders and the Hirshfeld charges, whose free atoms are spherical, spin-restricted Hartree–Fock ones.", "energies": "Single points on those structures in def2-TZVPD, with no counterpoise correction. ωB97M-V is the main method, and each molecule has the spin that is lowest in it. Open shells are unrestricted, and so is a singlet saddle, pair's complex or molecule with a partly filled d shell, where ωB97X-D3(BJ) finds that lower. Those states were tested for stability only in that functional, from which the others start. The d⁰ molecules of Cr, Ru and Os were tested too, unless a doubt says otherwise, but are taken as open shells only where all four functionals prefer that by 8 kJ/mol or more, since exact exchange favours it. Other singlet molecules are restricted and untested. r²SCAN has no exact exchange, and usually puts barriers too low. Spin–orbit coupling is left out, but for the levels of free O, OH and halogen atoms, which are from separate first-order PBE0 runs in our DFT code.", "CCSD(T)": "On restricted Hartree–Fock orbitals with a frozen core, in def2-TZVPP, plus MP2's change on going to def2-QZVPP. It isn't extrapolated to a complete basis. Transition metals' outer s and p shells, and the d shells of Ga to Br and In to I, are correlated in these valence bases with no counterpoise correction, which overbinds their saddles and complexes (by up to 26 kJ/mol, or 39%, in a few tests in MP2).", "thermal_terms": "Ideal gases at 1 bar, of rigid rotors with unscaled harmonic vibrations, each in one conformer. The entropy of modes under about 100 cm⁻¹ is damped by Grimme's formula. All the methods share these terms.", "rates": "Transition-state theory from the free reactants over each saddle, with Eckart's tunnelling. That is in series with their meeting, as hard spheres 5 Å across, and with the products' parting, by detailed balance with such a meeting (or for a single product, with its falling apart at kT/h). They're forward rates, in the limit of high pressure, with any complex in a steady state. An error of 10 kJ/mol changes one eightfold at 300 °C. The shared entropies' error can be tenfold too, and isn't in the spread."}, "known_errors": ["Against measurements on small molecules, ωB97M-V missed three of our five marks. Its reaction enthalpies are off by 7 kJ/mol on average (8%) in 27 cases with no transition metal, which passed, and by 20 (24%) in 14 with one, which missed. Its 16 rates of abstraction are off threefold on average, which passed. Its 12 other rates are off twentyfold, and their changes between like cases by 106%, which missed. The worst are its only two of transition metals: Ti(NMe2)4 with NH3 is ten million times too slow, for no known reason, and Fe(CO)4 with H2, which changes spin, 20,000 times too fast. Its 20 activation energies are off by 7 kJ/mol (42%), which missed. In that order CCSD(T), which lacks that Ti case, is off by 6%, 16%, elevenfold, eightfold and 21%. Four more cases have no calculated rate. Nearly all the rates are of silanes and germanes, and none is of Mo, W, Ru, Rh or Ir, nor of an exchange between centres, a silylation, an addition to an oxo or a transfer of O.", "In 47 random cases with a rate, most of them small, a separate search from other random starts gave one over ten times higher in 1 (2%), by 300,000 times, and over ten times lower in 2.", "DFT refines only the potential's lowest saddle for a stage, unless that fails. "], "molecules": {"SiCl4": {"spin": "singlet", "reacting_bonds": ["Si–Cl 2.02 Å, order 1.25"], "charges_e": ["Si +0.34"], "dipole_D": 0.01, "symmetry_number": 12}, "SiH3N(CH3)2": {"spin": "singlet", "reacting_bonds": ["Si–N 1.72 Å, order 1.11"], "charges_e": ["Si +0.34"], "dipole_D": 1.06, "symmetry_number": 1}, "SiCl3N(CH3)2": {"spin": "singlet", "reacting_bonds": ["Si–N 1.68 Å, order 1.27"], "charges_e": ["Si +0.38"], "dipole_D": 2.63, "symmetry_number": 1}, "SiH3Cl": {"spin": "singlet", "reacting_bonds": ["Si–Cl 2.05 Å, order 1.13"], "charges_e": ["Si +0.34"], "dipole_D": 1.34, "symmetry_number": 3}}, "reaction_enthalpy_at_298_K_kJ_mol": {"ωB97M-V": -31.7, "PW6B95-D3(BJ)": -31.4, "PBE0-D3(BJ)": -31.4, "r²SCAN-D4": -30.3, "CCSD(T)": -32.9, "range": "2.6 kJ/mol, 8% of their mean size", "signs": "agree"}, "of_which_zero_point_kJ_mol": 1.0, "reaction_entropy_at_298_K_J_mol_K": 7.0, "ωB97M-V_reaction_free_energy_at_1_bar_kJ_mol": {"100 °C": -34.0, "200 °C": -34.1, "300 °C": -34.1, "400 °C": -34.0}, "paths": [{"whole_spin": "singlet", "tries": 192, "path": "The lowest found. A lower one may exist.", "stages": [{"saddle_between": "the reactants' complex and the products' complex, by descents on the potential, whose saddle is like this one", "imaginary_mode_cm-1": "219i", "enthalpy_over_the_free_reactants_at_298_K_kJ_mol": {"ωB97M-V": 65.3, "PW6B95-D3(BJ)": 62.2, "PBE0-D3(BJ)": 61.7, "r²SCAN-D4": 69.7, "CCSD(T)": 71.6, "range": "9.9 kJ/mol, 15% of their mean size", "signs": "agree"}, "of_which_zero_point_kJ_mol": 10.6, "entropy_at_298_K_J_mol_K": -195.1, "parting": ["Si–Cl 2.44 Å, order 0.54", "Si–N 1.98 Å, order 0.66"], "forming": ["Si–N 1.84 Å, order 0.87", "Si–Cl 2.33 Å, order 0.64"], "charge_on_the_first_reactants_atoms_e": -0.14, "structure_Å": "Cl 0.00 0.00 0.00; Si 2.00 -1.11 -0.85; Cl 1.10 -2.88 -0.41; Cl 3.76 -1.86 -1.72; Cl 2.97 -0.01 0.58; C 1.50 -1.15 -3.59; H 1.22 -2.19 -3.38; H 0.86 -0.75 -4.38; H 2.55 -1.12 -3.92; N 1.31 -0.33 -2.37; C 1.96 1.00 -2.56; H 3.05 0.87 -2.66; H 1.56 1.47 -3.47; H 1.75 1.64 -1.69; Si -0.65 -0.01 -2.24; H -1.69 0.94 -1.75; H -0.54 0.51 -3.65; H -1.14 -1.40 -2.30"}]}], "rates": {"°C": [100, 200, 300, 400], "log10_rate_constant_cm3_per_molecule_and_s": {"ωB97M-V": [-25.8, -23.7, -22.3, -21.3], "PW6B95-D3(BJ)": [-25.3, -23.3, -22.0, -21.0], "PBE0-D3(BJ)": [-25.3, -23.3, -22.0, -21.0], "r²SCAN-D4": [-26.4, -24.2, -22.7, -21.6], "CCSD(T)": [-26.7, -24.4, -22.9, -21.8], "range": [1.4, 1.1, 0.9, 0.8]}, "ωB97M-V_log10_chance_per_collision": [-16.3, -14.2, -12.9, -11.9], "ωB97M-V_limited_at_300_°C_by": "a saddle", "ωB97M-V_tunnelling_factor_at_the_highest_saddle": [1.0, 1.0, 1.0, 1.0]}, "doubts": ["Some of these results are doubtful; see the notes after them."], "notes_on_the_results": {"doubts": ["On the potential the singlet saddle's descent towards the reactants stops in a strained form, about 41 kJ/mol over them. The way between the two wasn't sought, so the barrier may be higher."]}, "run_times": ["search over shapes, conformers and spins, with the learned potential OrbMol-v2, 4 runs (5 to 13 atoms): 10 to 25 s each on 4 vCPUs (AMD EPYC, Intel Xeon).", "ωB97X-D3(BJ) relaxations and vibrations, and single points in four functionals, in PySCF, 2 runs (5 to 13 atoms): 105 to 510 s each on 8 vCPUs (AMD EPYC).", "ωB97X-D3(BJ) relaxations and vibrations, and single points in four functionals, in PySCF, 2 runs (5 to 13 atoms): 37 to 245 s each on 4 vCPUs (AMD EPYC).", "search for a reaction's path, with the learned potential OrbMol-v2, 2 runs (18 atoms): 242 to 1,038 s each on 16 vCPUs (AMD EPYC, Intel Xeon).", "ωB97X-D3(BJ) saddle search and vibrations, and single points in four functionals, in PySCF (18 atoms): 733 s on 16 vCPUs (AMD EPYC).", "CCSD(T) in a triple-zeta basis, and MP2 in that and a quadruple-zeta one, in PySCF (18 atoms): 4,142 s on 32 vCPUs (AMD EPYC).", "CCSD(T) in a triple-zeta basis, and MP2 in that and a quadruple-zeta one, in PySCF, 2 runs (5 to 13 atoms): 164 to 349 s each on 8 vCPUs (AMD EPYC).", "CCSD(T) in a triple-zeta basis, and MP2 in that and a quadruple-zeta one, in PySCF (13 atoms): 1,165 s on 16 vCPUs (AMD EPYC).", "CCSD(T) in a triple-zeta basis, and MP2 in that and a quadruple-zeta one, in PySCF (5 atoms): 24 s on 4 vCPUs (AMD EPYC)."]}